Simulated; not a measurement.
{"title": "Ordered monolayers of R–COOH (R = dodecyl) on bare W(110)", "method": "Plane-wave PAW DFT in VASP 6.6.1, at 0 K with no vibrations. rev-vdW-DF2 relaxed the structures, and r²SCAN+rVV10, optB88-vdW and BEEF-vdW are single points on those. The three vdW-DFs use VASP's recommended PAW datasets at 500 eV, and r²SCAN+rVV10 harder ones at 600 eV. The single points have real-space projectors, a dipole correction and on a metal a finer mesh of k-points than the relaxations. Smearing is Gaussian, of 0.15 eV on a metal and otherwise 0.03, and energies are extrapolated to none. At each density, rigid molecules with extended chains were packed from random starts, the learned potential PET-MAD-S with D3 relaxed and varied the best of those, and DFT relaxed the lowest few. The free molecule is the lowest of up to four conformers, with its chain extended. A second search on the potential began from the lowest arrangements of the heads and their protons that it had found with ethyl tails.", "known_errors": "This kind of calculation missed our marks against measured monolayers, each of which was compared at its measured density, or else at the one with the lowest energy per molecule. For 33 layers the change of work function was off by 0.5 to 0.6 eV (69 to 87%, by the functional), mostly too negative, which is about as poor as guessing one value. Only 8 of those were measured from a clean face, and there rev-vdW-DF2 was off by 0.4 eV (56%). The tilts of 22 were off by 23° (109%), mostly too large. The thicknesses of 13 were off by 18%, and the densities of 18 by 19%, both mostly too small. The energies are unchecked. A second, harder search of 55 random layers found a packing over 0.1 eV lower for 3 of them, by up to 0.3 eV (16%). It moved their changes of work function, which depend strongly on the packing, by about 0.14 eV (12%) on average, and by up to 1.6 eV. Finer k-points moved 16 layers' energies by at most 0.02 eV (0.3% on average). The layer is a perfect crystal with at most three molecules in its cell, on a flat face. So small a cell can space the heads unevenly, which overstates a layer's crowding. A real layer has disordered chains, domains and pinholes, and may rebuild the face, as thiolates do on Cu, Ag and Au by binding adatoms. The search started from the stated form of the head, with acidic protons free to move, so another form may be lower. No barrier to forming the layer, or to its falling apart, was calculated. The energies leave out the entropy that a gas loses on binding, and any solvent, so they don't by themselves say which density forms. ", "face": {"name": "bare W(110)", "made": "The slab was cut from the bulk crystal, with 4 atomic layers. The lowest 2 are held at the bulk's places. It keeps the lattice constants of r²SCAN+rVV10, and was relaxed again in each layer's own cell."}, "molecule": {"formula": "C₁₃H₂₆O₂", "smiles": "OC(=O)CCCCCCCCCCCC", "R": "dodecyl"}, "equation": "R–COOH → RCOO* + ½ H₂", "notation": "* marks what is on the face, and a negative energy is downhill from the clean face and the gas. A tilt is from the face's normal, and the thickness runs from the clean face's highest atom to each molecule's highest, both other than H, and is averaged over the cell's molecules. The change of work function is that of the vacuum level over the face, against that under the slab.", "layers": [{"molecules_per_nm²": 4.72, "area_per_molecule_Å²": 21.2, "molecules_in_the_cell": 1, "k_points": "9×10", "energy_of_the_equation_per_molecule_eV": {"rev-vdW-DF2": -3.16, "r²SCAN+rVV10": -3.31, "optB88-vdW": -3.57}, "energy_per_area_in_rev-vdW-DF2_eV_per_nm²": -14.9, "change_of_work_function_eV": {"rev-vdW-DF2": -1.18, "r²SCAN+rVV10": -1.3, "optB88-vdW": -1.09}, "work_function_of_the_clean_slab_eV": {"rev-vdW-DF2": 5.07, "r²SCAN+rVV10": 5.02, "optB88-vdW": 5.07, "BEEF-vdW": 5.07}, "tilt_of_each_tail_degrees": [35], "thickness_Å": 14.4, "gauche_bonds_within_the_cell's_tails": 0, "each_molecule's_bonds_to_the_face_Å": ["O–W 2.14, O–W 2.17, O–W 2.20, O–W 2.21, C–W 2.31, C–W 2.63"], "packings_relaxed_with_the_potential": 221, "DFT's_other_packings_above_it_eV_per_molecule": [0.04, 0.06, 0.13], "notes_on_the_results": {"doubts": ["A carboxylate has bent over, and binds through its carbon too, with two single C–O bonds. Its dipole is unlike the upright form's."]}}, {"molecules_per_nm²": 4.04, "area_per_molecule_Å²": 24.7, "molecules_in_the_cell": 2, "k_points": "4×9", "energy_of_the_equation_per_molecule_eV": {"rev-vdW-DF2": -3.07, "r²SCAN+rVV10": -3.18, "optB88-vdW": -3.55, "BEEF-vdW": -2.69}, "energy_per_area_in_rev-vdW-DF2_eV_per_nm²": -12.4, "change_of_work_function_eV": {"rev-vdW-DF2": -2.06, "r²SCAN+rVV10": -2.23, "optB88-vdW": -2.02, "BEEF-vdW": -1.97}, "work_function_of_the_clean_slab_eV": {"rev-vdW-DF2": 5.12, "r²SCAN+rVV10": 5.02, "optB88-vdW": 5.07, "BEEF-vdW": 5.07}, "tilt_of_each_tail_degrees": [45, 43], "thickness_Å": 13.9, "gauche_bonds_within_the_cell's_tails": 0, "each_molecule's_bonds_to_the_face_Å": ["O–W 2.10, O–W 2.11", "O–W 2.10, O–W 2.11"], "packings_relaxed_with_the_potential": 234, "DFT's_other_packings_above_it_eV_per_molecule": [0.02, 0.03, 0.05]}, {"molecules_per_nm²": 3.54, "area_per_molecule_Å²": 28.3, "molecules_in_the_cell": 1, "k_points": "8×8", "energy_of_the_equation_per_molecule_eV": {"rev-vdW-DF2": -3.24, "r²SCAN+rVV10": -3.38, "optB88-vdW": -3.63, "BEEF-vdW": -2.48}, "energy_per_area_in_rev-vdW-DF2_eV_per_nm²": -11.4, "change_of_work_function_eV": {"rev-vdW-DF2": -1.08, "r²SCAN+rVV10": -1.19, "optB88-vdW": -1.0, "BEEF-vdW": -0.96}, "work_function_of_the_clean_slab_eV": {"rev-vdW-DF2": 5.07, "r²SCAN+rVV10": 5.02, "optB88-vdW": 5.06, "BEEF-vdW": 5.06}, "tilt_of_each_tail_degrees": [53], "thickness_Å": 11.4, "gauche_bonds_within_the_cell's_tails": 0, "each_molecule's_bonds_to_the_face_Å": ["O–W 2.16, O–W 2.16, O–W 2.18, O–W 2.20, C–W 2.22, C–W 2.72"], "packings_relaxed_with_the_potential": 237, "DFT's_other_packings_above_it_eV_per_molecule": [0.03], "doubts": ["Some of these results are doubtful; see the notes after them."], "notes_on_the_results": {"doubts": ["A carboxylate has bent over, and binds through its carbon too, with two single C–O bonds. Its dipole is unlike the upright form's.", "Another packing fell 0.83 eV a molecule lower in rev-vdW-DF2, as its O–C bond parted, so this layer may not last."]}}], "between_the_densities": {"molecules_per_nm²_with_the_lowest_energy_per_molecule": {"rev-vdW-DF2": 3.54, "r²SCAN+rVV10": 3.54, "optB88-vdW": 3.54}, "one_density_is_within_0.05_eV_of_the_lowest_in_every_method": false, "energy_of_each_added_molecule_eV": {"from 3.54 to 4.04 per nm²": {"rev-vdW-DF2": -1.9, "r²SCAN+rVV10": -1.8, "optB88-vdW": -3.0, "BEEF-vdW": -4.1}, "from 4.04 to 4.72 per nm²": {"rev-vdW-DF2": -3.7, "r²SCAN+rVV10": -4.1, "optB88-vdW": -3.7}}, "note": "An added molecule's energy is a small difference between two layers, which magnifies their errors several times."}, "structure_of_one_layer": {"molecules_per_nm²": 4.72, "cell_Å": [[0.913, 5.162, 0.0], [-3.65, 2.581, 0.0], [0.0, 0.0, 42.0]], "atoms_Å": ["W -2.74 3.87 1.00 held", "W -1.83 5.16 3.24 held", "W -1.82 1.29 5.51", "W -0.96 2.62 7.66", "W 0.00 3.87 1.00 held", "W 0.00 0.00 3.24 held", "W -2.75 3.86 5.48", "W -1.81 5.15 7.62", "W -1.83 1.29 1.00 held", "W -0.91 2.58 3.24 held", "W 0.01 3.88 5.47", "W -3.69 2.55 7.82", "O -3.01 1.16 9.39", "C -1.90 1.96 9.66", "O -0.67 1.37 9.41", "C -2.03 2.58 11.04", "C -0.89 3.47 11.53", "C -1.16 3.90 12.98", "C -0.06 4.74 13.62", "C -0.36 5.11 15.07", "C 0.73 5.95 15.73", "C 0.43 6.30 17.19", "C 1.52 7.14 17.85", "C 1.22 7.47 19.31", "C 2.30 8.31 19.99", "C 2.01 8.64 21.45", "C 3.10 9.48 22.11", "H -2.98 3.14 11.06", "H -2.15 1.72 11.73", "H 0.07 2.93 11.47", "H -0.79 4.35 10.88", "H -1.33 2.99 13.60", "H -2.12 4.46 13.02", "H 0.11 5.66 13.03", "H 0.90 4.18 13.58", "H -1.32 5.66 15.11", "H -0.52 4.18 15.66", "H 0.88 6.88 15.15", "H 1.70 5.40 15.67", "H 0.28 5.36 17.76", "H -0.54 6.83 17.24", "H 2.49 6.60 17.79", "H 1.66 8.07 17.28", "H 1.07 6.53 19.88", "H 0.25 8.01 19.37", "H 3.27 7.78 19.92", "H 2.44 9.25 19.42", "H 1.04 9.16 21.51", "H 1.87 7.69 22.02", "H 2.85 9.73 23.15", "H 3.24 10.43 21.56", "H 4.06 8.96 22.10"]}, "run_times": ["rev-vdW-DF2 relaxation of a molecule in VASP, with the learned potential PET-MAD-S choosing the steps, 2 runs (41 atoms): 335 to 336 s each on 32 vCPUs (AMD EPYC).", "single points of a molecule in VASP, in rev-vdW-DF2, optB88-vdW, BEEF-vdW (41 atoms): 373 s on 32 vCPUs (AMD EPYC).", "single points of a molecule in VASP, in r²SCAN+rVV10 (41 atoms): 443 s on 32 vCPUs (AMD EPYC).", "rev-vdW-DF2 relaxation of a molecule in VASP, with the learned potential PET-MAD-S choosing the steps (2 atoms): 160 s on 8 vCPUs (AMD EPYC).", "single points of a molecule in VASP, in rev-vdW-DF2, optB88-vdW, BEEF-vdW (2 atoms): 206 s on 8 vCPUs (AMD EPYC).", "single points of a molecule in VASP, in r²SCAN+rVV10 (2 atoms): 183 s on 8 vCPUs (AMD EPYC).", "search over packings with the learned potential PET-MAD-S and D3, 12 runs (22 to 56 atoms): 102 to 517 s each on 16 vCPUs (AMD EPYC, Intel Xeon).", "rev-vdW-DF2 relaxation in VASP, with the learned potential PET-MAD-S choosing the steps, 12 runs (52 to 108 atoms): 1,250 to 8,132 s each on 32 vCPUs (AMD EPYC, Intel Xeon).", "rev-vdW-DF2 relaxation in VASP, with the learned potential PET-MAD-S choosing the steps, 9 runs (12 to 28 atoms): 712 to 3,917 s each on 16 vCPUs (AMD EPYC, Intel Xeon).", "single points in VASP, in rev-vdW-DF2, optB88-vdW, BEEF-vdW, 6 runs (52 to 108 atoms): 1,306 to 6,455 s each on 32 vCPUs (AMD EPYC, Intel Xeon).", "single points in VASP, in r²SCAN+rVV10, 6 runs (12 to 108 atoms): 2,342 to 6,706 s each on 32 vCPUs (AMD EPYC, Intel Xeon).", "single points in VASP, in rev-vdW-DF2, with spin, 3 runs (52 to 108 atoms): 431 to 876 s each on 32 vCPUs (AMD EPYC, Intel Xeon).", "single points in VASP, in rev-vdW-DF2, optB88-vdW, BEEF-vdW, 6 runs (12 to 28 atoms): 2,171 to 5,491 s each on 16 vCPUs (AMD EPYC).", "search over packings with the learned potential PET-MAD-S and D3, 6 runs (48 to 108 atoms): 257 to 580 s each on 32 vCPUs (AMD EPYC, Intel Xeon)."]}